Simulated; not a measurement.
{"material": "Fddd TiSi₂(111) on P2₁/m HfS₃(001)", "family": "metals on semiconductors and insulators", "design": {"substrate": "HfS3", "film": "TiSi2", "fit": 1}, "method": "One abrupt interface between two stoichiometric slabs in vacuum, at 0 K, with the film strained to the substrate. Indices are on the axes of each space group's standard setting. Each crystal was relaxed beforehand in r²SCAN+rVV10 in VASP. The learned potential PET-MAD ranked its faces and endings, and with D3 chose the arrangement, and but for magnetic metals and some other magnets set the film's thinning and inner displacements and each slab's far face, which DFT holds as they are. r²SCAN+rVV10 in our DFT code (PAW, 480 eV, dipole correction) relaxed up to 6 Å on each side of the interface, and the same atoms of each slab alone, for up to three pairs of endings. The values are those of the pair with the highest work of separation less the cost of its two cuts, which is the potential's less what the bare slabs gain in DFT. Band edges are those of the unstrained bulk crystals in HSE06, plus any spin–orbit shift from r²SCAN in VASP, lined up by the atoms' potentials in each slab's middle, and followed to the interface along any field there.", "check_against_measurements": {"summary": "The barriers were compared with published measurements on 249 pairs, whatever face was measured and with a pair's two barriers related by its measured gap, and were 0.45 eV off for electrons and 0.53 for holes (root mean square), with the largest misses on wide gaps. Their differences between two substrates under one metal beat predicting none, though for electrons only narrowly without the gaps of over 5 eV, but those between two metals on one substrate didn't: they were 0.44 eV off against 0.38, though 70% of those measured at 0.2 eV or more had the right sign. The works were compared with those of 62 pairs, mostly from liquid drops on ceramics or glass and then raised by 28% (the median by which the solid metals' calculated surface energies exceed their liquids' measured surface tensions), and were 0.76 J/m² too high on average, most of all on nitrides, SiC and diamond, and their differences were worse than predicting none (1.04 against 0.54 J/m²). The dipole is unchecked. Where two metals' barriers were calculated to differ by 0.65 eV or more, the measured difference was typically a third of that, so a ranking of metals is the calculation's, and may not hold in real contacts. The 25 electron barriers that were calculated at 0.6 eV or less, with 1.5 eV or more for holes, were 0.5 eV too low on average. About a fifth of the library was added after this comparison: most of its magnets, ordered alloys and semimetals, every crystal of over 24 atoms, and those with Pr, Nd or a noble gas. Eleven electron barriers with those metals, seven of them Cr's, were then 0.77 eV off, or 0.43 without Cr on BN, which was 2.2 eV too low. Three more were stopped unfinished.", "properties": {"electron barrier": {"bar": "missed, with an error in a change of substrate of 0.63 eV, against a bar of 0.40 and 1.31 for predicting no change", "least_change_taken_as_resolved": "0.65 eV"}, "hole barrier": {"bar": "missed, with an error in a change of substrate of 0.80 eV, against a bar of 0.40 and 1.71 for predicting no change", "least_change_taken_as_resolved": "0.8 eV"}}, "failed": {"a barrier's change between two metals on one substrate": "an error of 0.44 eV, against a bar of 0.40 and 0.38 for predicting no change", "work of separation": "an error in a change of 1.04 J/m², against a bar of 0.45 and 0.54 for predicting no change"}}, "known_limit": "Against measurements of liquid metals on crystals with a gap, this method's works of separation did worse than predicting no change. They are those of ideal, clean faces, and can be many times the measured ones, above all on diamond, SiC and nitrides.", "warnings": ["Nothing tests how far the two crystals would react in time, or whether this interface could be grown. Other faces, endings or oxygen contents can give very different values."], "caution": "Some of these results are doubtful; see the notes after them.", "substrate": {"formula": "HfS3", "space_group": "P2_1/m", "lattice_lengths_A": [5.096, 3.591, 8.996], "face": "(001)", "cells_in_the_ending": 1, "outer_planes_before_relaxing": "S₂, Hf at 1.6 Å, S at 2.5 Å", "on_the_relaxed_bare_face": "each element's outermost atom lies at a depth of 0.0 Å for S and 1.6 Å for Hf", "hse06_gap_eV": 1.94, "r2scan_rvv10_gap_without_spin_orbit_coupling_eV": 1.41, "spin_orbit_coupling_included": true, "bare_ionisation_energy_eV": 6.54, "bare_electron_affinity_eV": 4.6}, "film": {"formula": "TiSi2", "space_group": "Fddd", "lattice_lengths_A": [4.777, 8.226, 8.508], "face": "(111)", "cells_in_the_ending": 1, "outer_planes_before_relaxing": "Si, Si at 0.9 Å, Ti at 1.3 Å, Ti at 2.2 Å (the cut goes through a plane of Si₂, and leaves it partly filled, with Si)", "on_the_relaxed_bare_face": "each element's outermost atom lies at a depth of 0.0 Å for Si and 1.0 Å for Ti", "note": "The lattice lengths are the unstrained crystal's, and the bare levels the strained film's.", "bare_work_function_eV": 4.59}, "fit": "4 cells of TiSi₂(111) on 5 of HfS₃(001), with [10-1] along [100], in 91.5 Å² and 216 atoms; the film is strained by +4.5% and −2.7% in the plane and −0.4% along its normal", "values": {"electron_barrier_eV": 0.22, "hole_barrier_eV": 1.72, "work_of_separation_J_per_m2": 0.33, "shortest_distance_across_A": 2.31, "interface_dipole_eV": -0.23}, "standard_errors": {"electron_barrier_eV": 0.2, "hole_barrier_eV": 0.2, "interface_dipole_eV": 0.2}, "definitions": {"electron_barrier_eV": "The substrate's conduction edge less the Fermi level.", "hole_barrier_eV": "The Fermi level less the substrate's valence edge.", "work_of_separation_J_per_m2": "The energy to part the interface into two relaxed slabs, with the film still strained.", "shortest_distance_across_A": "The shortest distance between an atom of the substrate and one of the film.", "interface_dipole_eV": "How far joining raises the film's levels against the substrate's, from where a common vacuum level puts them.", "standard_errors": "Rough allowances for tied endings, a field in a slab, charge in r²SCAN's bands or a semimetal's gap on the k-mesh. They aren't statistical, and leave out the method's own error."}, "search": ["the learned potential PET-MAD, with D3's dispersion, relaxed 32 placings, and has a work of separation of 0.58 J/m² for this one", "HfS₃ ends, before relaxing and in one cell of its face, in S₂, Hf at 1.6 Å, S at 2.5 Å", "TiSi₂ ends, before relaxing and in one cell of its face, in Si, Si at 0.9 Å, Ti at 1.3 Å, Ti at 2.2 Å (the cut goes through a plane of Si₂, and leaves it partly filled, with Si)"], "other_endings": [], "bonding": "shortest distance across 2.31 Å (Si–S, the film's atom first); contacts within 1.17 times their covalent radii and 0.7 Å of both atoms' shortest: Si–S 4.4 per nm² at 2.31–2.51 Å, Ti–S 1.1 per nm² at 3.04 Å", "structure": {"cell_A": [[0.0, 5.096, 0.0], [-17.954, 0.0, 0.0], [0.0, 0.0, 53.76]], "symbols": "S S Hf S S Hf S S S S Hf S S Hf S S S S Hf S S Hf S S S S Hf S S Hf S S S S Hf S S Hf S S S S Hf S S Hf S S S S Hf S S Hf S S S S Hf S S Hf S S S S Hf S S Hf S S S S Hf S S Hf S S S S Hf S S Hf S S S S Hf S S Hf S S S S Hf S S Hf S S S S Hf S S Hf S S S S Hf S S Hf S S Si Si Ti Ti Si Si Si Si Ti Ti Si Si Si Si Ti Ti Si Si Si Si Ti Ti Si Si Si Si Ti Ti Si Si Si Si Ti Ti Si Si Si Si Ti Ti Si Si Si Si Ti Ti Si Si Si Si Ti Ti Si Si Si Si Ti Ti Si Si Si Si Ti Ti Si Si Si Si Ti Ti Si Si Si Si Ti Ti Si Si Si Si Ti Ti Si Si Si Si Ti Ti Si Si Si Si Ti Ti Si Si", "substrate_atoms": 120, "positions_from_the_learned_potential_A": [[-13.46, 4.94, 7.02], [-13.47, 1.92, 7.03], [-11.67, 0.88, 8.58], [-11.67, 3.43, 9.48], [-13.47, 0.87, 10.42], [-13.47, 3.42, 11.32], [-11.67, 2.38, 12.87], [-11.67, 4.45, 12.88], [-13.47, 1.02, 15.92], [-13.47, 3.1, 15.94], [-11.67, 2.05, 17.49], [-11.67, 4.6, 18.39], [-13.47, 2.05, 19.34], [-13.47, 4.6, 20.24], [-11.67, 3.56, 21.79], [-11.67, 0.54, 21.8], [-13.47, 2.2, 24.84], [-13.47, 4.28, 24.86], [-11.67, 3.23, 26.4], [-11.67, 0.69, 27.37], [-13.46, 3.24, 28.3], [-13.37, 0.72, 29.25], [-11.59, 4.58, 30.76], [-11.59, 2.01, 30.78], [-9.87, 4.94, 7.02], [-9.88, 1.92, 7.03], [-8.08, 0.88, 8.58], [-8.08, 3.43, 9.48], [-9.88, 0.87, 10.42], [-9.87, 3.42, 11.32], [-8.08, 2.38, 12.87], [-8.08, 4.45, 12.88], [-9.87, 1.02, 15.92], [-9.87, 3.1, 15.94], [-8.08, 2.05, 17.49], [-8.08, 4.6, 18.39], [-9.87, 2.05, 19.34], [-9.87, 4.6, 20.24], [-8.08, 3.56, 21.79], [-8.08, 0.54, 21.8], [-9.87, 2.2, 24.84], [-9.87, 4.28, 24.86], [-8.08, 3.23, 26.4], [-8.08, 0.7, 27.33], [-9.88, 3.26, 28.24], [-9.84, 0.74, 29.21], [-8.07, 4.64, 30.65], [-8.09, 2.1, 30.57], [-6.28, 4.94, 7.02], [-6.29, 1.92, 7.03], [-4.49, 0.88, 8.58], [-4.49, 3.43, 9.48], [-6.29, 0.87, 10.42], [-6.28, 3.42, 11.32], [-4.49, 2.38, 12.87], [-4.49, 4.45, 12.88], [-6.28, 1.02, 15.92], [-6.28, 3.1, 15.94], [-4.49, 2.05, 17.49], [-4.49, 4.6, 18.39], [-6.28, 2.05, 19.34], [-6.28, 4.6, 20.24], [-4.49, 3.56, 21.79], [-4.49, 0.54, 21.8], [-6.28, 2.2, 24.84], [-6.28, 4.28, 24.86], [-4.49, 3.23, 26.4], [-4.53, 0.68, 27.31], [-6.28, 3.24, 28.24], [-6.31, 0.69, 29.19], [-4.49, 4.44, 30.59], [-4.47, 1.9, 30.66], [-2.69, 4.94, 7.02], [-2.7, 1.92, 7.03], [-0.9, 0.88, 8.58], [-0.9, 3.43, 9.48], [-2.69, 0.87, 10.42], [-2.69, 3.42, 11.32], [-0.9, 2.38, 12.87], [-0.9, 4.45, 12.88], [-2.69, 1.02, 15.92], [-2.69, 3.1, 15.94], [-0.9, 2.05, 17.49], [-0.9, 4.6, 18.39], [-2.69, 2.05, 19.34], [-2.69, 4.6, 20.24], [-0.9, 3.56, 21.79], [-0.9, 0.54, 21.8], [-2.69, 2.2, 24.84], [-2.69, 4.28, 24.86], [-0.9, 3.23, 26.4], [-0.92, 0.66, 27.3], [-2.68, 3.22, 28.24], [-2.76, 0.67, 29.11], [-0.91, 4.79, 30.75], [-0.92, 1.75, 30.57], [-17.06, 4.94, 7.02], [-17.06, 1.92, 7.03], [-15.26, 0.88, 8.58], [-15.26, 3.43, 9.48], [-17.06, 0.87, 10.42], [-17.06, 3.42, 11.32], [-15.26, 2.38, 12.87], [-15.26, 4.45, 12.88], [-17.06, 1.02, 15.92], [-17.06, 3.1, 15.94], [-15.26, 2.05, 17.49], [-15.26, 4.6, 18.39], [-17.06, 2.05, 19.34], [-17.06, 4.6, 20.24], [-15.26, 3.56, 21.79], [-15.26, 0.54, 21.8], [-17.06, 2.2, 24.84], [-17.06, 4.28, 24.86], [-15.26, 3.23, 26.4], [-15.19, 0.7, 27.35], [-17.06, 3.21, 28.26], [-17.05, 0.65, 29.08], [-15.22, 4.56, 30.53], [-15.4, 1.49, 30.96], [-3.51, 3.34, 46.74], [-5.21, 1.75, 46.12], [-1.19, 3.07, 45.79], [-3.05, 0.56, 44.98], [-3.61, 3.13, 44.4], [-5.46, 0.62, 43.65], [-1.45, 1.89, 43.41], [-3.26, 4.54, 42.42], [-3.87, 1.96, 42.12], [-1.22, 3.27, 41.21], [-1.81, 0.73, 40.9], [-3.65, 3.3, 39.95], [-4.09, 0.76, 39.7], [-1.44, 2.06, 38.76], [-2.04, 4.61, 38.45], [-3.88, 2.11, 37.54], [-4.48, 4.65, 37.22], [-1.82, 0.92, 36.24], [-2.27, 3.47, 36.02], [-4.17, 0.96, 35.17], [-4.7, 3.52, 34.75], [-2.16, 4.77, 33.84], [-2.67, 2.2, 33.64], [-4.32, 0.45, 32.59], [-8.0, 4.61, 46.74], [-9.7, 3.02, 46.12], [-5.68, 4.34, 45.79], [-7.54, 1.83, 44.98], [-8.1, 4.41, 44.4], [-9.95, 1.89, 43.65], [-5.94, 3.16, 43.41], [-7.75, 0.71, 42.42], [-8.36, 3.23, 42.12], [-5.71, 4.55, 41.21], [-6.3, 2.0, 40.9], [-8.14, 4.57, 39.95], [-8.58, 2.03, 39.7], [-5.93, 3.33, 38.76], [-6.52, 0.79, 38.45], [-8.37, 3.36, 37.54], [-8.97, 0.78, 37.21], [-6.31, 2.18, 36.26], [-6.78, 4.73, 36.05], [-8.66, 2.2, 35.22], [-9.19, 4.76, 34.59], [-6.51, 0.92, 33.89], [-7.04, 3.47, 33.7], [-8.65, 1.86, 32.78], [-12.48, 0.79, 46.74], [-14.19, 4.29, 46.12], [-10.17, 0.52, 45.79], [-12.03, 3.1, 44.98], [-12.59, 0.59, 44.4], [-14.44, 3.16, 43.65], [-10.43, 4.43, 43.41], [-12.24, 1.99, 42.42], [-12.85, 4.51, 42.12], [-10.2, 0.73, 41.21], [-10.79, 3.28, 40.9], [-12.63, 0.75, 39.95], [-13.07, 3.3, 39.7], [-10.42, 4.6, 38.76], [-11.01, 2.06, 38.45], [-12.83, 4.65, 37.52], [-13.46, 2.06, 37.24], [-10.75, 3.44, 36.21], [-11.25, 0.89, 35.95], [-13.12, 3.43, 35.32], [-13.66, 0.91, 34.64], [-11.01, 2.17, 33.73], [-11.46, 4.77, 33.13], [-13.25, 3.2, 33.06], [-16.97, 2.06, 46.74], [-0.72, 0.47, 46.12], [-14.66, 1.8, 45.79], [-16.52, 4.38, 44.98], [-17.08, 1.86, 44.4], [-0.97, 4.44, 43.65], [-14.92, 0.61, 43.41], [-16.72, 3.26, 42.42], [-17.34, 0.68, 42.12], [-14.69, 2.0, 41.21], [-15.28, 4.55, 40.9], [-17.11, 2.02, 39.95], [-17.56, 4.58, 39.7], [-14.91, 0.78, 38.76], [-15.5, 3.33, 38.45], [-17.33, 0.84, 37.54], [-0.0, 3.35, 37.25], [-15.25, 4.75, 36.26], [-15.75, 2.21, 36.01], [-17.6, 4.77, 35.34], [-0.21, 2.24, 34.62], [-15.56, 3.59, 33.89], [-15.97, 1.09, 33.41], [-17.73, 4.6, 33.05]], "relaxed_positions_A": [[-13.46, 4.94, 7.02], [-13.47, 1.92, 7.03], [-11.67, 0.88, 8.58], [-11.67, 3.43, 9.48], [-13.47, 0.87, 10.42], [-13.47, 3.42, 11.32], [-11.67, 2.38, 12.87], [-11.67, 4.45, 12.88], [-13.47, 1.02, 15.92], [-13.47, 3.1, 15.94], [-11.67, 2.05, 17.49], [-11.67, 4.6, 18.39], [-13.47, 2.05, 19.34], [-13.47, 4.6, 20.24], [-11.67, 3.56, 21.79], [-11.67, 0.54, 21.8], [-13.47, 2.2, 24.84], [-13.47, 4.28, 24.86], [-11.67, 3.23, 26.4], [-11.66, 0.7, 27.36], [-13.46, 3.26, 28.28], [-13.36, 0.74, 29.26], [-11.61, 4.51, 30.7], [-11.6, 1.97, 30.77], [-9.87, 4.94, 7.02], [-9.88, 1.92, 7.03], [-8.08, 0.88, 8.58], [-8.08, 3.43, 9.48], [-9.88, 0.87, 10.42], [-9.87, 3.42, 11.32], [-8.08, 2.38, 12.87], [-8.08, 4.45, 12.88], [-9.87, 1.02, 15.92], [-9.87, 3.1, 15.94], [-8.08, 2.05, 17.49], [-8.08, 4.6, 18.39], [-9.87, 2.05, 19.34], [-9.87, 4.6, 20.24], [-8.08, 3.56, 21.79], [-8.08, 0.54, 21.8], [-9.87, 2.2, 24.84], [-9.87, 4.28, 24.86], [-8.08, 3.23, 26.4], [-8.08, 0.71, 27.34], [-9.88, 3.26, 28.23], [-9.84, 0.72, 29.26], [-8.08, 4.62, 30.67], [-8.09, 2.1, 30.57], [-6.28, 4.94, 7.02], [-6.29, 1.92, 7.03], [-4.49, 0.88, 8.58], [-4.49, 3.43, 9.48], [-6.29, 0.87, 10.42], [-6.28, 3.42, 11.32], [-4.49, 2.38, 12.87], [-4.49, 4.45, 12.88], [-6.28, 1.02, 15.92], [-6.28, 3.1, 15.94], [-4.49, 2.05, 17.49], [-4.49, 4.6, 18.39], [-6.28, 2.05, 19.34], [-6.28, 4.6, 20.24], [-4.49, 3.56, 21.79], [-4.49, 0.54, 21.8], [-6.28, 2.2, 24.84], [-6.28, 4.28, 24.86], [-4.49, 3.23, 26.4], [-4.52, 0.69, 27.32], [-6.28, 3.25, 28.24], [-6.32, 0.71, 29.25], [-4.49, 4.47, 30.62], [-4.48, 1.94, 30.64], [-2.69, 4.94, 7.02], [-2.7, 1.92, 7.03], [-0.9, 0.88, 8.58], [-0.9, 3.43, 9.48], [-2.69, 0.87, 10.42], [-2.69, 3.42, 11.32], [-0.9, 2.38, 12.87], [-0.9, 4.45, 12.88], [-2.69, 1.02, 15.92], [-2.69, 3.1, 15.94], [-0.9, 2.05, 17.49], [-0.9, 4.6, 18.39], [-2.69, 2.05, 19.34], [-2.69, 4.6, 20.24], [-0.9, 3.56, 21.79], [-0.9, 0.54, 21.8], [-2.69, 2.2, 24.84], [-2.69, 4.28, 24.86], [-0.9, 3.23, 26.4], [-0.92, 0.69, 27.3], [-2.68, 3.24, 28.24], [-2.78, 0.7, 29.15], [-0.93, 4.73, 30.68], [-0.88, 1.71, 30.66], [-17.06, 4.94, 7.02], [-17.06, 1.92, 7.03], [-15.26, 0.88, 8.58], [-15.26, 3.43, 9.48], [-17.06, 0.87, 10.42], [-17.06, 3.42, 11.32], [-15.26, 2.38, 12.87], [-15.26, 4.45, 12.88], [-17.06, 1.02, 15.92], [-17.06, 3.1, 15.94], [-15.26, 2.05, 17.49], [-15.26, 4.6, 18.39], [-17.06, 2.05, 19.34], [-17.06, 4.6, 20.24], [-15.26, 3.56, 21.79], [-15.26, 0.54, 21.8], [-17.06, 2.2, 24.84], [-17.06, 4.28, 24.86], [-15.26, 3.23, 26.4], [-15.21, 0.7, 27.33], [-17.06, 3.24, 28.25], [-17.04, 0.68, 29.08], [-15.24, 4.74, 30.65], [-15.31, 1.72, 30.74], [-3.53, 3.31, 46.83], [-5.24, 1.72, 46.21], [-1.21, 3.04, 45.89], [-3.07, 0.53, 45.07], [-3.63, 3.1, 44.49], [-5.49, 0.59, 43.74], [-1.48, 1.86, 43.5], [-3.28, 4.51, 42.52], [-3.89, 1.93, 42.21], [-1.24, 3.24, 41.3], [-1.84, 0.7, 40.99], [-3.67, 3.27, 40.04], [-4.12, 0.73, 39.79], [-1.46, 2.03, 38.85], [-2.06, 4.58, 38.54], [-3.92, 2.05, 37.61], [-4.49, 4.6, 37.3], [-1.87, 0.85, 36.35], [-2.33, 3.37, 36.1], [-4.22, 0.87, 35.23], [-4.72, 3.43, 34.81], [-2.19, 4.68, 33.93], [-2.69, 2.13, 33.69], [-4.37, 0.47, 32.67], [-8.02, 4.58, 46.83], [-9.72, 2.99, 46.21], [-5.7, 4.32, 45.89], [-7.56, 1.8, 45.07], [-8.12, 4.38, 44.49], [-9.97, 1.86, 43.74], [-5.96, 3.13, 43.5], [-7.77, 0.69, 42.52], [-8.38, 3.2, 42.21], [-5.73, 4.52, 41.3], [-6.32, 1.97, 40.99], [-8.16, 4.54, 40.04], [-8.6, 2.0, 39.79], [-5.95, 3.3, 38.85], [-6.55, 0.76, 38.54], [-8.41, 3.31, 37.61], [-8.98, 0.75, 37.3], [-6.35, 2.14, 36.34], [-6.82, 4.65, 36.12], [-8.71, 2.12, 35.27], [-9.23, 4.69, 34.61], [-6.57, 0.84, 33.94], [-7.07, 3.39, 33.76], [-8.68, 1.87, 32.8], [-12.51, 0.76, 46.83], [-14.21, 4.26, 46.21], [-10.19, 0.49, 45.89], [-12.05, 3.08, 45.07], [-12.61, 0.56, 44.49], [-14.46, 3.14, 43.74], [-10.45, 4.41, 43.5], [-12.26, 1.96, 42.52], [-12.87, 4.48, 42.21], [-10.22, 0.7, 41.3], [-10.81, 3.25, 40.99], [-12.65, 0.72, 40.04], [-13.09, 3.28, 39.79], [-10.44, 4.58, 38.85], [-11.03, 2.03, 38.54], [-12.88, 4.59, 37.58], [-13.45, 2.01, 37.33], [-10.8, 3.38, 36.27], [-11.31, 0.82, 35.99], [-13.16, 3.34, 35.37], [-13.69, 0.82, 34.69], [-11.05, 2.09, 33.75], [-11.48, 4.72, 33.06], [-13.28, 3.18, 33.1], [-16.99, 2.04, 46.83], [-0.75, 0.44, 46.21], [-14.68, 1.77, 45.89], [-16.54, 4.35, 45.07], [-17.1, 1.83, 44.49], [-1.0, 4.41, 43.74], [-14.94, 0.58, 43.5], [-16.75, 3.23, 42.52], [-17.36, 0.66, 42.21], [-14.71, 1.97, 41.3], [-15.3, 4.52, 40.99], [-17.14, 2.0, 40.04], [-17.58, 4.55, 39.79], [-14.93, 0.75, 38.85], [-15.52, 3.31, 38.54], [-17.37, 0.77, 37.62], [0.0, 3.29, 37.35], [-15.3, 4.67, 36.33], [-15.79, 2.12, 36.11], [-17.76, 4.68, 35.38], [-0.26, 2.14, 34.75], [-15.62, 3.34, 33.9], [-16.12, 0.82, 33.81], [-17.8, 4.32, 33.08]], "largest_force_eV_per_A": 0.038}, "notes_on_the_results": {"warnings": ["The Fermi level has reached r²SCAN's own conduction band, whose carriers hold it back, so the barriers are less sure. The edges are read just behind the relaxed atoms."]}, "run_times": ["structure search with the learned potential PET-MAD and D3 (216 atoms): 252 s on 16 vCPUs (Intel Xeon).", "r²SCAN+rVV10 potentials and edges of a bulk crystal in our DFT code (8 atoms): 7 s on 16 vCPUs (Intel Xeon).", "HSE06 band edges of a bulk crystal in our DFT code (8 atoms): 13 s on 16 vCPUs (Intel Xeon).", "r²SCAN+rVV10 relaxation of a slab in our DFT code, 3 runs (96 to 216 atoms): 109 to 1,883 s each on 16 vCPUs (AMD EPYC).", "r²SCAN+rVV10 single point of a slab in our DFT code (216 atoms): 328 s on 60 vCPUs (Intel Xeon).", "r²SCAN+rVV10 single point of a slab in our DFT code, 2 runs (96 to 120 atoms): 64 to 129 s each on 16 vCPUs (AMD EPYC)."]}